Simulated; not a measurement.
{"series": "The size of Cd on a site of Al in crystals with a gap, at the charge 0", "what_changes": "the host", "about": "These values are gathered from the members' own records, and the series may have further members that aren't given here. A pair of members is compared in the methods that have both. The methods disagree on it if two put it in opposite orders, each by more than any stated margin, and it's otherwise too close to tell if one is within that margin. Signs are counted likewise. A percentage is null where the mean size is within the margin. Agreement between methods doesn't show that they're right.", "quantities": [{"quantity": "the relaxation volume, in Å³", "methods_and_checks": ["Plane-wave PAW DFT, from supercells' stresses, with each method on its own lattice. Against measurements, and as a share of their mean size, HSE06 missed the volumes of 12 dopants in Si, Ge, GaAs and diamond by 20% on average, the pressure shifts of 16 levels in Si, Ge, GaAs and InP by 19%, and the traceless dipoles of 6 defects in Si and diamond by 26%, with every clear sign right. Most of those levels' shifts are largely the band's own. No other host was checked, and so no oxide or nitride."], "members": [{"member": "wurtzite AlN", "HSE06": 10.0, "DD-r²SCAN": 10.1, "r²SCAN": 9.8}, {"member": "α-Al2O3", "HSE06": 11.0, "r²SCAN": 11.2, "HSEsol": 10.5}], "agreement": {"margin": 0.7, "all methods": {"on_each_member's_sign": {"agree": 2, "disagree": 0}, "on_each_pair's_order": {"agree": 1, "disagree": 0}}, "r²SCAN against HSE06": {"on_each_member's_sign": {"agree": 2, "disagree": 0}, "on_each_pair's_order": {"agree": 1, "disagree": 0}, "mean_difference": 0.0, "mean_absolute_difference_as_percent_of_the_mean_size": 1.9, "mean_absolute_difference_in_changes_between_members_as_percent_of_their_mean_size": 40.0}}}]}